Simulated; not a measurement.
{"series": "Al3Zr (L12) with any excess held in solution", "what_changes": "the composition", "about": "These values are gathered from the members' own records, and the series may have further members that aren't given here. A pair of members is compared in the methods that have both. The methods disagree on it if two put it in opposite orders, each by more than any stated margin, and it's otherwise too close to tell if one is within that margin. Signs are counted likewise. A percentage is null where the mean size is within the margin. Agreement between methods doesn't show that they're right.", "quantities": [{"quantity": "the activation energy for carrying Al through the bulk, in the direction where it's least, in eV", "methods_and_checks": ["Plane-wave DFT, on the structures of each member's meta-GGA, which began from a learned potential's search. PBEsol and RPBE are single points. An activation energy is the slope of the net transport's Arrhenius plot at 300 °C, with dilute defects in equilibrium, and includes their formation. In a compound a tracer's can be lower. This method missed its lab check. The main method differed from the measured values of 12 energies of vacancies' formation and migration by 12% on average; 5 elements' activation energies of self-diffusion by 3% on average; 5 elements' diffusion coefficients at high temperatures by a factor of 6.9 on average (all too low); 7 tracers' activation energies in compounds by 27% on average (5 too high); and 4 tracers' diffusion coefficients in compounds by a factor of 110 on average (all too low). Those are in Al, Co, Cu, Mo, MoSi2, Ni2Si, Ni3Al, NiAl, TiAl and W, and we found no firm value for Ru, Rh or Ir. Only the compounds' tracers were outside our limits. Compounds were taken as exactly stoichiometric, though a slight excess of one element can move their energies by more than these misses."], "members": [{"member": "0.2 at.% more Zr", "r²SCAN": 1.4, "PBEsol": 1.43, "RPBE": 1.23}, {"member": "stoichiometric", "r²SCAN": 1.66, "PBEsol": 1.64, "RPBE": 1.42}, {"member": "0.2 at.% more Al", "r²SCAN": 1.89, "PBEsol": 1.9, "RPBE": 1.61}], "agreement": {"margin": 0.05, "all methods": {"on_each_member's_sign": {"agree": 3, "disagree": 0}, "on_each_pair's_order": {"agree": 3, "disagree": 0}}, "PBEsol against r²SCAN": {"on_each_member's_sign": {"agree": 3, "disagree": 0}, "on_each_pair's_order": {"agree": 3, "disagree": 0}, "mean_difference": 0.00667, "mean_absolute_difference_as_percent_of_the_mean_size": 1.2, "mean_absolute_difference_in_changes_between_members_as_percent_of_their_mean_size": 10.2}, "RPBE against r²SCAN": {"on_each_member's_sign": {"agree": 3, "disagree": 0}, "on_each_pair's_order": {"agree": 3, "disagree": 0}, "mean_difference": -0.23, "mean_absolute_difference_as_percent_of_the_mean_size": 13.9, "mean_absolute_difference_in_changes_between_members_as_percent_of_their_mean_size": 22.4}}}, {"quantity": "the activation energy for carrying Zr through the bulk, in the direction where it's least, in eV", "methods_and_checks": ["Plane-wave DFT, on the structures of each member's meta-GGA, which began from a learned potential's search. PBEsol and RPBE are single points. An activation energy is the slope of the net transport's Arrhenius plot at 300 °C, with dilute defects in equilibrium, and includes their formation. In a compound a tracer's can be lower. This method missed its lab check. The main method differed from the measured values of 12 energies of vacancies' formation and migration by 12% on average; 5 elements' activation energies of self-diffusion by 3% on average; 5 elements' diffusion coefficients at high temperatures by a factor of 6.9 on average (all too low); 7 tracers' activation energies in compounds by 27% on average (5 too high); and 4 tracers' diffusion coefficients in compounds by a factor of 110 on average (all too low). Those are in Al, Co, Cu, Mo, MoSi2, Ni2Si, Ni3Al, NiAl, TiAl and W, and we found no firm value for Ru, Rh or Ir. Only the compounds' tracers were outside our limits. Compounds were taken as exactly stoichiometric, though a slight excess of one element can move their energies by more than these misses."], "members": [{"member": "0.2 at.% more Zr", "r²SCAN": 1.44, "PBEsol": 1.48, "RPBE": 1.31}, {"member": "stoichiometric", "r²SCAN": 2.75, "PBEsol": 2.56, "RPBE": 2.28}, {"member": "0.2 at.% more Al", "r²SCAN": 3.38, "PBEsol": 3.32, "RPBE": 3.14}], "agreement": {"margin": 0.05, "all methods": {"on_each_member's_sign": {"agree": 3, "disagree": 0}, "on_each_pair's_order": {"agree": 3, "disagree": 0}}, "PBEsol against r²SCAN": {"on_each_member's_sign": {"agree": 3, "disagree": 0}, "on_each_pair's_order": {"agree": 3, "disagree": 0}, "mean_difference": -0.07, "mean_absolute_difference_as_percent_of_the_mean_size": 3.8, "mean_absolute_difference_in_changes_between_members_as_percent_of_their_mean_size": 11.9}, "RPBE against r²SCAN": {"on_each_member's_sign": {"agree": 3, "disagree": 0}, "on_each_pair's_order": {"agree": 3, "disagree": 0}, "mean_difference": -0.28, "mean_absolute_difference_as_percent_of_the_mean_size": 11.1, "mean_absolute_difference_in_changes_between_members_as_percent_of_their_mean_size": 17.5}}}, {"quantity": "the activation energy for carrying whole formula units through the bulk, in the direction where it's least, in eV", "methods_and_checks": ["Plane-wave DFT, on the structures of each member's meta-GGA, which began from a learned potential's search. PBEsol and RPBE are single points. An activation energy is the slope of the net transport's Arrhenius plot at 300 °C, with dilute defects in equilibrium, and includes their formation. In a compound a tracer's can be lower. This method missed its lab check. The main method differed from the measured values of 12 energies of vacancies' formation and migration by 12% on average; 5 elements' activation energies of self-diffusion by 3% on average; 5 elements' diffusion coefficients at high temperatures by a factor of 6.9 on average (all too low); 7 tracers' activation energies in compounds by 27% on average (5 too high); and 4 tracers' diffusion coefficients in compounds by a factor of 110 on average (all too low). Those are in Al, Co, Cu, Mo, MoSi2, Ni2Si, Ni3Al, NiAl, TiAl and W, and we found no firm value for Ru, Rh or Ir. Only the compounds' tracers were outside our limits. Compounds were taken as exactly stoichiometric, though a slight excess of one element can move their energies by more than these misses."], "members": [{"member": "0.2 at.% more Zr", "r²SCAN": 1.44, "PBEsol": 1.48, "RPBE": 1.31}, {"member": "stoichiometric", "r²SCAN": 2.75, "PBEsol": 2.56, "RPBE": 2.28}, {"member": "0.2 at.% more Al", "r²SCAN": 3.38, "PBEsol": 3.32, "RPBE": 3.14}], "agreement": {"margin": 0.05, "all methods": {"on_each_member's_sign": {"agree": 3, "disagree": 0}, "on_each_pair's_order": {"agree": 3, "disagree": 0}}, "PBEsol against r²SCAN": {"on_each_member's_sign": {"agree": 3, "disagree": 0}, "on_each_pair's_order": {"agree": 3, "disagree": 0}, "mean_difference": -0.07, "mean_absolute_difference_as_percent_of_the_mean_size": 3.8, "mean_absolute_difference_in_changes_between_members_as_percent_of_their_mean_size": 11.9}, "RPBE against r²SCAN": {"on_each_member's_sign": {"agree": 3, "disagree": 0}, "on_each_pair's_order": {"agree": 3, "disagree": 0}, "mean_difference": -0.28, "mean_absolute_difference_as_percent_of_the_mean_size": 11.1, "mean_absolute_difference_in_changes_between_members_as_percent_of_their_mean_size": 17.5}}}]}